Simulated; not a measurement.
{"material": "R-3m Ba₃Nb₂O₈(0001) on Pnma SrCO₃(001)", "family": "junctions of semiconductors and insulators", "design": {"substrate": "SrCO3", "film": "Ba3Nb2O8", "fit": 1}, "method": "One abrupt interface between two stoichiometric slabs in vacuum, at 0 K, with the film strained to the substrate. Indices are on the axes of each space group's standard setting. Each crystal was relaxed beforehand in r²SCAN+rVV10 in VASP. The learned potential PET-MAD ranked its faces and endings, and with D3 chose the arrangement, and but for magnetic metals and some other magnets set the film's thinning and inner displacements and each slab's far face, which DFT holds as they are. r²SCAN+rVV10 in our DFT code (PAW, 480 eV, dipole correction) relaxed up to 6 Å on each side of the interface, and the same atoms of each slab alone, for up to three pairs of endings. The values are those of the pair with the highest work of separation less the cost of its two cuts, which is the potential's less what the bare slabs gain in DFT. Band edges are those of the unstrained bulk crystals in HSE06, plus any spin–orbit shift from r²SCAN in VASP, lined up by the atoms' potentials in each slab's middle, and followed to the interface along any field there.", "check_against_measurements": {"summary": "The valence offsets were compared with published measurements on 103 pairs, whatever face was measured, and the conduction offsets on 40, many of them derived from measured gaps. They were 0.91 and 0.93 eV off (root mean square). Half of the valence offsets were within 0.38 eV, but 19 missed by over 1 eV, and the worst by 3.9 eV. Sorted afterwards, those with a face that is said to be made neutral by a partly filled plane, or with a warning of a field, did no better than predicting no change, and those with a gap of over 6 eV were about 1.2 eV off. The work and the dipole are unchecked. About a fifth of the library was added after this comparison: most of its magnets, ordered alloys and semimetals, every crystal of over 24 atoms, and those with Pr, Nd or a noble gas.", "properties": {"valence offset": {"bar": "missed, with a mean error in a change of 0.92 eV, against a bar of 0.35 and 1.76 for predicting no change", "least_change_taken_as_resolved": "0.95 eV"}, "conduction offset": {"bar": "missed, with a mean error in a change of 0.70 eV, against a bar of 0.35 and 1.42 for predicting no change", "least_change_taken_as_resolved": "0.95 eV"}}}, "known_limit": "Our DFT code often warns that a k-mesh, which is shifted off Γ, lacks the crystal's symmetry. For 107 bulk crystals with that warning, the HSE06 gaps were within 0.1 eV of VASP's. Its effect on the slabs is untested.", "warnings": ["Nothing tests how far the two crystals would react in time, or whether this interface could be grown. Other faces, endings or oxygen contents can give very different values."], "substrate": {"formula": "SrCO3", "space_group": "Pnma", "lattice_lengths_A": [5.914, 5.107, 8.407], "face": "(001)", "cells_in_the_ending": 1, "outer_planes_before_relaxing": "SrO, O₂ at 0.8 Å, C₂ at 1.4 Å, O₂ at 2.0 Å", "on_the_relaxed_bare_face": "each element's outermost atom lies at a depth of 0.0 Å for O, 0.2 Å for Sr and 1.3 Å for C", "hse06_gap_eV": 6.4, "r2scan_rvv10_gap_without_spin_orbit_coupling_eV": 5.05, "spin_orbit_coupling_included": true, "bare_ionisation_energy_eV": 5.79, "bare_electron_affinity_eV": -0.61}, "film": {"formula": "Ba3Nb2O8", "space_group": "R-3m", "lattice_lengths_A": [6.006, 6.006, 21.349], "face": "(0001)", "cells_in_the_ending": 1, "outer_planes_before_relaxing": "Ba, O₃ at 0.7 Å, Nb at 1.3 Å, O at 2.6 Å", "on_the_relaxed_bare_face": "each element's outermost atom lies at a depth of 0.0 Å for Ba, 0.5 Å for O and 1.2 Å for Nb", "note": "The lattice lengths are the unstrained crystal's, and the bare levels the strained film's.", "hse06_gap_eV": 6.19, "r2scan_rvv10_gap_without_spin_orbit_coupling_eV": 5.24, "spin_orbit_coupling_included": true, "bare_ionisation_energy_eV": 5.37, "bare_electron_affinity_eV": -0.82}, "fit": "2 cells of Ba₃Nb₂O₈(0001) on 2 of SrCO₃(001), with [1-210] along [100], in 60.4 Å² and 178 atoms; the film is strained by −1.5% and −1.8% in the plane and +1.3% along its normal", "values": {"valence_offset_eV": 0.05, "conduction_offset_eV": -0.17, "work_of_separation_J_per_m2": 1.08, "shortest_distance_across_A": 2.41, "interface_dipole_eV": -0.38, "alignment": "between types I and II, as the two valence edges are nearly level"}, "standard_errors": {}, "definitions": {"valence_offset_eV": "The film's valence edge less the substrate's.", "conduction_offset_eV": "The film's conduction edge less the substrate's.", "work_of_separation_J_per_m2": "The energy to part the interface into two relaxed slabs, with the film still strained.", "shortest_distance_across_A": "The shortest distance between an atom of the substrate and one of the film.", "interface_dipole_eV": "How far joining raises the film's levels against the substrate's, from where a common vacuum level puts them."}, "search": ["the learned potential PET-MAD, with D3's dispersion, relaxed 32 placings, and has a work of separation of 1.09 J/m² for this one", "SrCO₃ ends, before relaxing and in one cell of its face, in SrO, O₂ at 0.8 Å, C₂ at 1.4 Å, O₂ at 2.0 Å", "Ba₃Nb₂O₈ ends, before relaxing and in one cell of its face, in Ba, O₃ at 0.7 Å, Nb at 1.3 Å, O at 2.6 Å"], "other_endings": [], "bonding": "shortest distance across 2.41 Å (O–Sr, the film's atom first); contacts within 1.17 times their covalent radii and 0.7 Å of both atoms' shortest: O–Sr 5.0 per nm² at 2.41–2.88 Å, Ba–O 9.9 per nm² at 2.71–2.97 Å, Ba–C 3.3 per nm² at 3.34 Å", "structure": {"cell_A": [[0.0, 5.914, 0.0], [-10.215, 0.0, 0.0], [0.0, 0.0, 56.0]], "symbols": "Sr O O O C C O O O Sr Sr O O O C C O O O Sr Sr O O O C C O O O Sr Sr O O O C C O O O Sr Sr O O O C C O O O Sr Sr O O O C C O O O Sr Sr O O O C C O O O Sr Sr O O O C C O O O Sr Sr O O O C C O O O Sr Sr O O O C C O O O Sr Ba O O O Nb O Ba O Nb O O O Ba Ba O O O Nb O Ba O Nb O O O Ba Ba O O O Nb O Ba O Nb O O O Ba Ba O O O Nb O Ba O Nb O O O Ba Ba O O O Nb O Ba O Nb O O O Ba Ba O O O Nb O Ba O Nb O O O Ba", "substrate_atoms": 100, "positions_from_the_learned_potential_A": [[-3.83, 1.6, 7.55], [-1.28, 0.75, 7.31], [-0.15, 3.47, 8.16], [-2.4, 3.47, 8.15], [-1.28, 0.56, 8.56], [-1.28, 3.49, 8.78], [-0.17, 0.5, 9.23], [-2.39, 0.51, 9.23], [-1.28, 3.57, 10.07], [-3.83, 4.47, 10.11], [-1.28, 1.45, 11.5], [-3.83, 2.36, 11.54], [-4.95, 5.39, 12.32], [-2.71, 5.39, 12.32], [-3.83, 2.43, 12.82], [-3.83, 5.39, 12.97], [-4.95, 2.43, 13.47], [-2.71, 2.43, 13.47], [-3.83, 5.33, 14.26], [-1.28, 4.4, 14.3], [-3.83, 1.52, 15.7], [-1.28, 0.59, 15.74], [-0.16, 3.48, 16.52], [-2.4, 3.48, 16.52], [-1.28, 0.53, 17.03], [-1.28, 3.48, 17.17], [-0.16, 0.53, 17.68], [-2.4, 0.53, 17.68], [-1.28, 3.54, 18.46], [-3.83, 4.48, 18.5], [-1.28, 1.44, 19.91], [-3.83, 2.37, 19.94], [-4.95, 5.39, 20.73], [-2.71, 5.39, 20.73], [-3.83, 2.43, 21.23], [-3.83, 5.39, 21.38], [-4.95, 2.43, 21.88], [-2.71, 2.43, 21.88], [-3.83, 5.33, 22.66], [-1.28, 4.39, 22.7], [-3.81, 1.52, 24.09], [-1.28, 0.6, 24.17], [-0.17, 3.44, 24.98], [-2.4, 3.48, 24.99], [-1.27, 0.5, 25.46], [-1.28, 3.53, 25.63], [-0.15, 0.45, 26.09], [-2.39, 0.5, 26.1], [-1.26, 3.73, 26.89], [-3.92, 4.56, 26.79], [-8.94, 1.6, 7.55], [-6.39, 0.75, 7.31], [-5.26, 3.47, 8.16], [-7.51, 3.47, 8.15], [-6.38, 0.56, 8.56], [-6.39, 3.49, 8.78], [-5.27, 0.5, 9.23], [-7.49, 0.51, 9.23], [-6.39, 3.57, 10.07], [-8.94, 4.47, 10.11], [-6.38, 1.45, 11.5], [-8.94, 2.36, 11.54], [-10.06, 5.39, 12.32], [-7.82, 5.39, 12.32], [-8.94, 2.43, 12.82], [-8.94, 5.39, 12.97], [-10.06, 2.43, 13.47], [-7.82, 2.43, 13.47], [-8.94, 5.33, 14.26], [-6.38, 4.4, 14.3], [-8.94, 1.52, 15.7], [-6.38, 0.59, 15.74], [-5.27, 3.48, 16.52], [-7.5, 3.48, 16.52], [-6.38, 0.53, 17.03], [-6.38, 3.48, 17.17], [-5.27, 0.53, 17.68], [-7.5, 0.53, 17.68], [-6.38, 3.54, 18.46], [-8.94, 4.48, 18.5], [-6.38, 1.44, 19.91], [-8.94, 2.37, 19.94], [-10.06, 5.39, 20.73], [-7.82, 5.39, 20.73], [-8.94, 2.43, 21.23], [-8.94, 5.39, 21.38], [-10.06, 2.43, 21.88], [-7.82, 2.43, 21.88], [-8.94, 5.33, 22.66], [-6.38, 4.42, 22.65], [-8.96, 1.5, 24.09], [-6.39, 0.57, 24.2], [-5.26, 3.51, 24.86], [-7.49, 3.48, 24.87], [-6.39, 0.59, 25.49], [-6.37, 3.53, 25.5], [-5.27, 0.64, 26.13], [-7.51, 0.59, 26.13], [-6.36, 3.67, 26.78], [-8.87, 4.45, 26.78], [-4.56, 5.23, 48.69], [-7.46, 0.95, 48.09], [-6.81, 3.95, 48.11], [-4.55, 1.88, 48.08], [-7.97, 5.22, 47.45], [-4.56, 5.2, 46.24], [-6.28, 2.27, 46.0], [-7.95, 5.2, 45.6], [-4.57, 5.22, 44.38], [-5.43, 3.73, 43.75], [-5.44, 0.8, 43.75], [-7.95, 2.26, 43.74], [-7.98, 5.22, 43.06], [-6.27, 2.26, 41.61], [-8.82, 3.76, 40.93], [-8.81, 0.77, 40.92], [-6.29, 5.22, 40.93], [-4.57, 5.22, 40.27], [-6.27, 2.26, 39.03], [-7.98, 5.22, 38.73], [-9.68, 2.26, 38.43], [-6.27, 2.26, 37.18], [-7.13, 0.77, 36.53], [-7.14, 3.76, 36.54], [-9.65, 5.21, 36.53], [-9.68, 2.26, 35.84], [-7.97, 5.22, 34.4], [-5.42, 3.76, 33.71], [-5.4, 0.77, 33.71], [-8.0, 2.26, 33.71], [-6.27, 2.27, 33.04], [-8.52, 4.92, 31.84], [-9.48, 2.09, 31.53], [-6.6, 2.19, 31.22], [-7.99, 4.86, 30.06], [-8.52, 3.37, 29.1], [-8.83, 0.3, 29.13], [-6.22, 5.19, 29.73], [-6.42, 1.69, 28.6], [-9.67, 2.27, 48.69], [-2.35, 3.91, 48.09], [-1.7, 0.99, 48.11], [-9.66, 4.84, 48.08], [-2.86, 2.26, 47.45], [-9.66, 2.25, 46.24], [-1.17, 5.23, 46.0], [-2.85, 2.24, 45.6], [-9.68, 2.26, 44.38], [-0.32, 0.77, 43.75], [-0.33, 3.76, 43.75], [-2.84, 5.21, 43.74], [-2.87, 2.26, 43.06], [-1.16, 5.22, 41.61], [-3.71, 0.8, 40.93], [-3.7, 3.72, 40.92], [-1.19, 2.26, 40.93], [-9.68, 2.26, 40.27], [-1.16, 5.22, 39.03], [-2.87, 2.26, 38.73], [-4.57, 5.22, 38.43], [-1.17, 5.22, 37.18], [-2.03, 3.73, 36.53], [-2.03, 0.8, 36.54], [-4.55, 2.26, 36.53], [-4.57, 5.22, 35.84], [-2.87, 2.26, 34.4], [-0.31, 0.8, 33.71], [-0.3, 3.72, 33.71], [-2.89, 5.22, 33.71], [-1.16, 5.21, 33.06], [-3.49, 2.53, 31.83], [-4.38, 5.39, 31.52], [-1.45, 5.29, 31.23], [-2.95, 2.57, 30.05], [-3.74, 1.13, 29.21], [-3.47, 4.11, 29.16], [-1.16, 2.28, 29.83], [-1.28, 5.83, 28.7]], "relaxed_positions_A": [[-3.83, 1.6, 7.55], [-1.28, 0.75, 7.31], [-0.15, 3.47, 8.16], [-2.4, 3.47, 8.15], [-1.28, 0.56, 8.56], [-1.28, 3.49, 8.78], [-0.17, 0.5, 9.23], [-2.39, 0.51, 9.23], [-1.28, 3.57, 10.07], [-3.83, 4.47, 10.11], [-1.28, 1.45, 11.5], [-3.83, 2.36, 11.54], [-4.95, 5.39, 12.32], [-2.71, 5.39, 12.32], [-3.83, 2.43, 12.82], [-3.83, 5.39, 12.97], [-4.95, 2.43, 13.47], [-2.71, 2.43, 13.47], [-3.83, 5.33, 14.26], [-1.28, 4.4, 14.3], [-3.83, 1.52, 15.7], [-1.28, 0.59, 15.74], [-0.16, 3.48, 16.52], [-2.4, 3.48, 16.52], [-1.28, 0.53, 17.03], [-1.28, 3.48, 17.17], [-0.16, 0.53, 17.68], [-2.4, 0.53, 17.68], [-1.28, 3.54, 18.46], [-3.83, 4.48, 18.5], [-1.28, 1.44, 19.91], [-3.83, 2.37, 19.94], [-4.95, 5.39, 20.73], [-2.71, 5.39, 20.73], [-3.83, 2.43, 21.23], [-3.83, 5.39, 21.38], [-4.95, 2.43, 21.88], [-2.71, 2.43, 21.88], [-3.83, 5.33, 22.66], [-1.28, 4.39, 22.73], [-3.81, 1.53, 24.12], [-1.29, 0.61, 24.17], [-0.18, 3.44, 24.96], [-2.41, 3.49, 24.99], [-1.27, 0.51, 25.46], [-1.29, 3.53, 25.63], [-0.15, 0.45, 26.08], [-2.39, 0.5, 26.1], [-1.26, 3.73, 26.89], [-3.94, 4.58, 26.84], [-8.94, 1.6, 7.55], [-6.39, 0.75, 7.31], [-5.26, 3.47, 8.16], [-7.51, 3.47, 8.15], [-6.38, 0.56, 8.56], [-6.39, 3.49, 8.78], [-5.27, 0.5, 9.23], [-7.49, 0.51, 9.23], [-6.39, 3.57, 10.07], [-8.94, 4.47, 10.11], [-6.38, 1.45, 11.5], [-8.94, 2.36, 11.54], [-10.06, 5.39, 12.32], [-7.82, 5.39, 12.32], [-8.94, 2.43, 12.82], [-8.94, 5.39, 12.97], [-10.06, 2.43, 13.47], [-7.82, 2.43, 13.47], [-8.94, 5.33, 14.26], [-6.38, 4.4, 14.3], [-8.94, 1.52, 15.7], [-6.38, 0.59, 15.74], [-5.27, 3.48, 16.52], [-7.5, 3.48, 16.52], [-6.38, 0.53, 17.03], [-6.38, 3.48, 17.17], [-5.27, 0.53, 17.68], [-7.5, 0.53, 17.68], [-6.38, 3.54, 18.46], [-8.94, 4.48, 18.5], [-6.38, 1.44, 19.91], [-8.94, 2.37, 19.94], [-10.06, 5.39, 20.73], [-7.82, 5.39, 20.73], [-8.94, 2.43, 21.23], [-8.94, 5.39, 21.38], [-10.06, 2.43, 21.88], [-7.82, 2.43, 21.88], [-8.94, 5.33, 22.66], [-6.38, 4.42, 22.67], [-8.96, 1.5, 24.11], [-6.38, 0.59, 24.18], [-5.26, 3.52, 24.86], [-7.49, 3.48, 24.87], [-6.39, 0.59, 25.47], [-6.37, 3.53, 25.5], [-5.28, 0.65, 26.11], [-7.51, 0.57, 26.1], [-6.37, 3.66, 26.78], [-8.87, 4.44, 26.8], [-4.54, 5.22, 48.69], [-7.43, 0.94, 48.09], [-6.79, 3.94, 48.11], [-4.53, 1.87, 48.08], [-7.95, 5.21, 47.45], [-4.53, 5.19, 46.24], [-6.26, 2.26, 46.0], [-7.93, 5.19, 45.6], [-4.55, 5.21, 44.38], [-5.41, 3.72, 43.74], [-5.41, 0.79, 43.75], [-7.93, 2.25, 43.74], [-7.95, 5.21, 43.06], [-6.25, 2.25, 41.61], [-8.8, 3.75, 40.92], [-8.78, 0.76, 40.92], [-6.27, 5.21, 40.92], [-4.55, 5.21, 40.27], [-6.25, 2.25, 39.03], [-7.95, 5.21, 38.73], [-9.66, 2.25, 38.43], [-6.25, 2.25, 37.18], [-7.11, 0.76, 36.53], [-7.11, 3.75, 36.53], [-9.63, 5.2, 36.53], [-9.65, 2.25, 35.84], [-7.95, 5.21, 34.4], [-5.39, 3.75, 33.71], [-5.38, 0.76, 33.71], [-7.97, 2.25, 33.71], [-6.24, 2.26, 33.04], [-8.5, 4.94, 31.82], [-9.47, 2.09, 31.55], [-6.59, 2.2, 31.22], [-7.97, 4.84, 30.04], [-8.53, 3.36, 29.08], [-8.8, 0.28, 29.08], [-6.2, 5.16, 29.69], [-6.42, 1.68, 28.63], [-9.65, 2.26, 48.69], [-2.33, 3.9, 48.09], [-1.68, 0.98, 48.11], [-9.64, 4.83, 48.08], [-2.84, 2.25, 47.45], [-9.64, 2.24, 46.24], [-1.15, 5.22, 46.0], [-2.82, 2.23, 45.6], [-9.65, 2.25, 44.38], [-0.3, 0.76, 43.74], [-0.3, 3.75, 43.75], [-2.82, 5.2, 43.74], [-2.84, 2.25, 43.06], [-1.14, 5.21, 41.61], [-3.69, 0.79, 40.92], [-3.68, 3.71, 40.92], [-1.16, 2.25, 40.92], [-9.65, 2.25, 40.27], [-1.14, 5.21, 39.03], [-2.84, 2.25, 38.73], [-4.55, 5.21, 38.43], [-1.14, 5.21, 37.18], [-2.0, 3.72, 36.53], [-2.01, 0.79, 36.53], [-4.52, 2.25, 36.53], [-4.55, 5.21, 35.84], [-2.84, 2.25, 34.4], [-0.28, 0.79, 33.71], [-0.27, 3.71, 33.71], [-2.87, 5.21, 33.71], [-1.14, 5.2, 33.06], [-3.5, 2.5, 31.81], [-4.37, 5.37, 31.53], [-1.44, 5.27, 31.24], [-2.95, 2.54, 30.03], [-3.73, 1.1, 29.18], [-3.46, 4.1, 29.16], [-1.16, 2.26, 29.83], [-1.25, 5.81, 28.74]], "largest_force_eV_per_A": 0.075}, "run_times": ["structure search with the learned potential PET-MAD and D3 (178 atoms): 664 s on 16 vCPUs (AMD EPYC).", "r²SCAN+rVV10 potentials and edges of a bulk crystal in our DFT code, 2 runs (13 to 20 atoms): 6 to 7 s each on 16 vCPUs (AMD EPYC).", "HSE06 band edges of a bulk crystal in our DFT code, 2 runs (13 to 20 atoms): 9 to 11 s each on 16 vCPUs (AMD EPYC).", "r²SCAN+rVV10 relaxation of a slab in our DFT code, 3 runs (78 to 178 atoms): 87 to 1,044 s each on 16 vCPUs (AMD EPYC, Intel Xeon).", "r²SCAN+rVV10 single point of a slab in our DFT code, 3 runs (78 to 178 atoms): 34 to 199 s each on 16 vCPUs (AMD EPYC)."]}